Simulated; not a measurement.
{"series": "Clusters of 5 atoms on monolayer WS₂", "what_changes": "the metal", "about": "These values are gathered from the members' own records, and the series may have further members that aren't given here. A pair of members is compared in the methods that have both. The methods disagree on it if two put it in opposite orders, each by more than any stated margin, and it's otherwise too close to tell if one is within that margin. Signs are counted likewise. A percentage is null where the mean size is within the margin. Agreement between methods doesn't show that they're right.", "quantities": [{"quantity": "heaped less flat, for the whole cluster (positive if flat is lower), in eV", "methods_and_checks": ["Slab DFT in our DFT code, on the lowest flat and heaped clusters that a search with learned potentials and DFT found. Each semilocal method relaxed those, and any hybrid's or VASP's values are single points. A positive binding is a gain. One that breaks or much stretches a bond of the slab counts as reacted, and is used only where no other was found, or where most clusters react. A cluster is heaped if an atom sits on top of others, or stands over 1.2 Å above one and clearly further from the slab, so an upright one counts. Any other is called flat, and can be tilted, puckered or even three-dimensional. Either may be a saddle. This method missed our own marks against measurements. In r²SCAN+rVV10, dimers' binding on metals had a median error of 47% (0.09 eV; always guessing the measured median gives 34%), too strong in 6 of 14, with the right sign in 10 of 11 changes over 0.1 eV. Lone atoms' binding, nearly all on metals, had a median error of 26% (0.53 eV; always guessing the measured median gives 15%), too strong in 21 of 26, with the right sign in 48 of 62 changes over 0.1 eV. Whether the flat cluster of six is the lower gave the observed wetting in 50 of 59 pairs, and wrongly said 'wets' in 9 and 'does not wet' in 0, while guessing that metals alone are wetted gets 50. No nitride, silica or passivated face was among these. The search can miss a form's lowest cluster, and the slab, its mesh or a sheet's cell can be too small. A search of twice the effort from another seed, on 25 random pairs whose surface mostly stays intact, ended over 0.1 eV lower for 8 of 129 structures and as much higher for 1 (by at most 1.2 eV, or 11% of that one's binding against free atoms). It found 6 forms that the first hadn't, and missed 3. With a denser mesh (and a metal one layer thicker) or a wider sheet, the binding per atom of 12 clusters of four against free atoms moved by at most 0.09 eV (2%). Heaped less flat moved by at most 0.11 eV (10% of its mean size), but for one case whose new search missed the lowest heap, by 2.0 eV."], "members": [{"member": "Ag", "note": "Its flat form's atoms differ in height by 1.1 Å, so that form isn't a level layer. Its own record lists doubts.", "r²SCAN+rVV10": 0.07, "PBEsol": 0.03}, {"member": "Al", "note": "Its own record lists doubts.", "r²SCAN+rVV10": 0.01, "PBEsol": -0.21, "rev-vdW-DF2": -0.02}, {"member": "Au", "note": "Its flat form's atoms differ in height by 1.1 Å, so that form isn't a level layer. Its own record lists doubts.", "r²SCAN+rVV10": -0.3, "PBEsol": -0.36}, {"member": "Bi", "note": "Its own record lists doubts.", "r²SCAN+rVV10": -1.03, "PBEsol": -1.18, "rev-vdW-DF2": -0.93}, {"member": "Co", "note": "Its flat form's atoms differ in height by 1.3 Å, so that form isn't a level layer. Its own record lists doubts.", "r²SCAN+rVV10": -0.63, "PBEsol": -1.48, "rev-vdW-DF2": -1.11}, {"member": "Cu", "note": "Its flat form's atoms differ in height by 0.8 Å, so that form isn't a level layer.", "r²SCAN+rVV10": -0.08, "PBEsol": -0.04, "rev-vdW-DF2": -0.06}, {"member": "Fe", "note": "Its flat form's atoms differ in height by 0.8 Å, so that form isn't a level layer. Its own record lists doubts.", "r²SCAN+rVV10": -0.92, "PBEsol": -0.79, "rev-vdW-DF2": -0.98}, {"member": "Ir", "note": "Its own record lists doubts.", "r²SCAN+rVV10": -1.34, "PBEsol": -1.36, "rev-vdW-DF2": -1.35}, {"member": "Mn", "note": "Its flat form's atoms differ in height by 1.0 Å, so that form isn't a level layer. In PBEsol and rev-vdW-DF2 its lone adatom is another, from a wider search. Its own record lists doubts.", "r²SCAN+rVV10": -0.37, "PBEsol": -1.13, "rev-vdW-DF2": -0.96}, {"member": "Mo", "note": "A reacted structure lies 1.9 eV lower in r²SCAN+rVV10. In rev-vdW-DF2 its lone adatom is another, from a wider search. Its own record lists doubts.", "r²SCAN+rVV10": -1.75, "PBEsol": -2.11, "rev-vdW-DF2": -1.62}, {"member": "Nb", "note": "Its flat form's atoms differ in height by 0.9 Å, so that form isn't a level layer. Its own record lists doubts.", "r²SCAN+rVV10": -1.63, "PBEsol": -1.62}, {"member": "Ni", "note": "Its own record lists doubts.", "r²SCAN+rVV10": 0.37, "PBEsol": 0.56, "rev-vdW-DF2": 0.28}, {"member": "Pt", "note": "Its own record lists doubts.", "r²SCAN+rVV10": -1.39, "PBEsol": -1.3, "rev-vdW-DF2": -1.3}, {"member": "Re", "note": "In PBEsol and rev-vdW-DF2 a structure is from another search. Its own record lists doubts.", "r²SCAN+rVV10": -2.24, "PBEsol": -2.67, "rev-vdW-DF2": -2.08}, {"member": "Rh", "note": "Its flat form's atoms differ in height by 0.9 Å, so that form isn't a level layer.", "r²SCAN+rVV10": -0.51, "PBEsol": -0.56, "rev-vdW-DF2": -0.64}, {"member": "Ru", "note": "Its flat form's atoms differ in height by 1.0 Å, so that form isn't a level layer. Its own record lists doubts.", "r²SCAN+rVV10": -1.62, "PBEsol": -1.61, "rev-vdW-DF2": -1.69}, {"member": "Sb", "note": "Its own record lists doubts.", "r²SCAN+rVV10": -0.96, "PBEsol": -1.08, "rev-vdW-DF2": -0.85}, {"member": "Sn", "note": "Its own record lists doubts.", "r²SCAN+rVV10": -0.88, "PBEsol": -0.93, "rev-vdW-DF2": -0.77}, {"member": "Ta", "note": "Its flat form's atoms differ in height by 0.8 Å, so that form isn't a level layer. Its own record lists doubts.", "r²SCAN+rVV10": -1.96, "PBEsol": -2.05, "rev-vdW-DF2": -2.04}, {"member": "Ti", "note": "A reacted structure lies 1.8 eV lower in r²SCAN+rVV10. Its own record lists doubts.", "r²SCAN+rVV10": -0.05, "PBEsol": 0.37, "rev-vdW-DF2": 0.11}, {"member": "W", "note": "A reacted structure lies 1.6 eV lower in r²SCAN+rVV10. Its own record lists doubts.", "r²SCAN+rVV10": -2.37, "PBEsol": -2.56, "rev-vdW-DF2": -2.31}, {"member": "Zn", "note": "Its own record lists doubts.", "r²SCAN+rVV10": 0.03, "PBEsol": 0.05, "rev-vdW-DF2": 0.03}]}, {"quantity": "binding per atom, against lone adatoms, in eV", "methods_and_checks": ["Slab DFT in our DFT code, on the lowest flat and heaped clusters that a search with learned potentials and DFT found. Each semilocal method relaxed those, and any hybrid's or VASP's values are single points. A positive binding is a gain. One that breaks or much stretches a bond of the slab counts as reacted, and is used only where no other was found, or where most clusters react. A cluster is heaped if an atom sits on top of others, or stands over 1.2 Å above one and clearly further from the slab, so an upright one counts. Any other is called flat, and can be tilted, puckered or even three-dimensional. Either may be a saddle. This method missed our own marks against measurements. In r²SCAN+rVV10, dimers' binding on metals had a median error of 47% (0.09 eV; always guessing the measured median gives 34%), too strong in 6 of 14, with the right sign in 10 of 11 changes over 0.1 eV. Lone atoms' binding, nearly all on metals, had a median error of 26% (0.53 eV; always guessing the measured median gives 15%), too strong in 21 of 26, with the right sign in 48 of 62 changes over 0.1 eV. Whether the flat cluster of six is the lower gave the observed wetting in 50 of 59 pairs, and wrongly said 'wets' in 9 and 'does not wet' in 0, while guessing that metals alone are wetted gets 50. No nitride, silica or passivated face was among these. The search can miss a form's lowest cluster, and the slab, its mesh or a sheet's cell can be too small. A search of twice the effort from another seed, on 25 random pairs whose surface mostly stays intact, ended over 0.1 eV lower for 8 of 129 structures and as much higher for 1 (by at most 1.2 eV, or 11% of that one's binding against free atoms). It found 6 forms that the first hadn't, and missed 3. With a denser mesh (and a metal one layer thicker) or a wider sheet, the binding per atom of 12 clusters of four against free atoms moved by at most 0.09 eV (2%). Heaped less flat moved by at most 0.11 eV (10% of its mean size), but for one case whose new search missed the lowest heap, by 2.0 eV."], "members": [{"member": "Ag", "note": "Its flat form's atoms differ in height by 1.1 Å, so that form isn't a level layer. Its own record lists doubts.", "r²SCAN+rVV10": 1.04, "PBEsol": 1.04, "rev-vdW-DF2": 0.97}, {"member": "Al", "note": "Its own record lists doubts.", "r²SCAN+rVV10": 1.03, "PBEsol": 0.95, "rev-vdW-DF2": 0.82}, {"member": "Au", "note": "Its flat form's atoms differ in height by 1.1 Å, so that form isn't a level layer. Its own record lists doubts.", "r²SCAN+rVV10": 1.34, "PBEsol": 1.42, "rev-vdW-DF2": 1.25}, {"member": "Bi", "note": "Its own record lists doubts.", "r²SCAN+rVV10": 1.73, "PBEsol": 2.11, "rev-vdW-DF2": 1.95}, {"member": "Co", "note": "Its flat form's atoms differ in height by 1.3 Å, so that form isn't a level layer. Its own record lists doubts.", "r²SCAN+rVV10": 0.64, "PBEsol": 0.59, "rev-vdW-DF2": 0.64}, {"member": "Cu", "note": "Its flat form's atoms differ in height by 0.8 Å, so that form isn't a level layer.", "r²SCAN+rVV10": 1.0, "PBEsol": 0.93, "rev-vdW-DF2": 1.01}, {"member": "Fe", "note": "Its flat form's atoms differ in height by 0.8 Å, so that form isn't a level layer. Its own record lists doubts.", "r²SCAN+rVV10": 1.02, "PBEsol": 0.89, "rev-vdW-DF2": 1.0}, {"member": "Ir", "note": "Its own record lists doubts.", "r²SCAN+rVV10": 1.79, "PBEsol": 1.62, "rev-vdW-DF2": 1.76}, {"member": "Mn", "note": "Its flat form's atoms differ in height by 1.0 Å, so that form isn't a level layer. In PBEsol and rev-vdW-DF2 its lone adatom is another, from a wider search. Its own record lists doubts.", "r²SCAN+rVV10": 0.98, "PBEsol": 1.07, "rev-vdW-DF2": 1.1}, {"member": "Mo", "note": "A reacted structure lies 1.9 eV lower in r²SCAN+rVV10. In rev-vdW-DF2 its lone adatom is another, from a wider search. Its own record lists doubts.", "r²SCAN+rVV10": 2.2}, {"member": "Nb", "note": "Its flat form's atoms differ in height by 0.9 Å, so that form isn't a level layer. Its own record lists doubts.", "r²SCAN+rVV10": 2.18, "PBEsol": 2.56}, {"member": "Ni", "note": "Its own record lists doubts.", "r²SCAN+rVV10": 0.15, "PBEsol": 0.16, "rev-vdW-DF2": 0.14}, {"member": "Pt", "note": "Its own record lists doubts.", "r²SCAN+rVV10": 1.19, "PBEsol": 0.98, "rev-vdW-DF2": 1.13}, {"member": "Re", "note": "In PBEsol and rev-vdW-DF2 a structure is from another search. Its own record lists doubts.", "PBEsol": 3.3, "rev-vdW-DF2": 3.33}, {"member": "Rh", "note": "Its flat form's atoms differ in height by 0.9 Å, so that form isn't a level layer.", "r²SCAN+rVV10": 0.88, "PBEsol": 0.87, "rev-vdW-DF2": 0.94}, {"member": "Ru", "note": "Its flat form's atoms differ in height by 1.0 Å, so that form isn't a level layer. Its own record lists doubts.", "r²SCAN+rVV10": 1.32, "PBEsol": 1.46, "rev-vdW-DF2": 1.49}, {"member": "Sb", "note": "Its own record lists doubts.", "r²SCAN+rVV10": 2.03, "PBEsol": 2.33, "rev-vdW-DF2": 2.13}, {"member": "Sn", "note": "Its own record lists doubts.", "r²SCAN+rVV10": 1.62, "PBEsol": 1.78, "rev-vdW-DF2": 1.6}, {"member": "Ta", "note": "Its flat form's atoms differ in height by 0.8 Å, so that form isn't a level layer. Its own record lists doubts.", "r²SCAN+rVV10": 2.91}, {"member": "Ti", "note": "A reacted structure lies 1.8 eV lower in r²SCAN+rVV10. Its own record lists doubts.", "r²SCAN+rVV10": 1.32}, {"member": "W", "note": "A reacted structure lies 1.6 eV lower in r²SCAN+rVV10. Its own record lists doubts.", "r²SCAN+rVV10": 3.18}, {"member": "Zn", "note": "Its own record lists doubts.", "r²SCAN+rVV10": 0.34, "PBEsol": 0.36, "rev-vdW-DF2": 0.15}]}, {"quantity": "energy per atom over the bulk metal, in eV", "methods_and_checks": ["Slab DFT in our DFT code, on the lowest flat and heaped clusters that a search with learned potentials and DFT found. Each semilocal method relaxed those, and any hybrid's or VASP's values are single points. A positive binding is a gain. One that breaks or much stretches a bond of the slab counts as reacted, and is used only where no other was found, or where most clusters react. A cluster is heaped if an atom sits on top of others, or stands over 1.2 Å above one and clearly further from the slab, so an upright one counts. Any other is called flat, and can be tilted, puckered or even three-dimensional. Either may be a saddle. This method missed our own marks against measurements. In r²SCAN+rVV10, dimers' binding on metals had a median error of 47% (0.09 eV; always guessing the measured median gives 34%), too strong in 6 of 14, with the right sign in 10 of 11 changes over 0.1 eV. Lone atoms' binding, nearly all on metals, had a median error of 26% (0.53 eV; always guessing the measured median gives 15%), too strong in 21 of 26, with the right sign in 48 of 62 changes over 0.1 eV. Whether the flat cluster of six is the lower gave the observed wetting in 50 of 59 pairs, and wrongly said 'wets' in 9 and 'does not wet' in 0, while guessing that metals alone are wetted gets 50. No nitride, silica or passivated face was among these. The search can miss a form's lowest cluster, and the slab, its mesh or a sheet's cell can be too small. A search of twice the effort from another seed, on 25 random pairs whose surface mostly stays intact, ended over 0.1 eV lower for 8 of 129 structures and as much higher for 1 (by at most 1.2 eV, or 11% of that one's binding against free atoms). It found 6 forms that the first hadn't, and missed 3. With a denser mesh (and a metal one layer thicker) or a wider sheet, the binding per atom of 12 clusters of four against free atoms moved by at most 0.09 eV (2%). Heaped less flat moved by at most 0.11 eV (10% of its mean size), but for one case whose new search missed the lowest heap, by 2.0 eV."], "members": [{"member": "Ag", "note": "Its flat form's atoms differ in height by 1.1 Å, so that form isn't a level layer. Its own record lists doubts.", "r²SCAN+rVV10": 1.42, "PBEsol": 1.37, "rev-vdW-DF2": 1.22}, {"member": "Al", "note": "Its own record lists doubts.", "r²SCAN+rVV10": 1.61, "PBEsol": 1.54, "rev-vdW-DF2": 1.35}, {"member": "Au", "note": "Its flat form's atoms differ in height by 1.1 Å, so that form isn't a level layer. Its own record lists doubts.", "r²SCAN+rVV10": 1.51, "PBEsol": 1.41, "rev-vdW-DF2": 1.29}, {"member": "Co", "note": "Its flat form's atoms differ in height by 1.3 Å, so that form isn't a level layer. Its own record lists doubts.", "r²SCAN+rVV10": 2.11, "PBEsol": 2.06, "rev-vdW-DF2": 2.02}, {"member": "Cu", "note": "Its flat form's atoms differ in height by 0.8 Å, so that form isn't a level layer.", "r²SCAN+rVV10": 1.69, "PBEsol": 1.63, "rev-vdW-DF2": 1.46}, {"member": "Fe", "note": "Its flat form's atoms differ in height by 0.8 Å, so that form isn't a level layer. Its own record lists doubts.", "r²SCAN+rVV10": 2.22, "PBEsol": 2.2, "rev-vdW-DF2": 2.08}, {"member": "Ir", "note": "Its own record lists doubts.", "r²SCAN+rVV10": 2.99, "PBEsol": 3.02, "rev-vdW-DF2": 2.87}, {"member": "Mo", "note": "A reacted structure lies 1.9 eV lower in r²SCAN+rVV10. In rev-vdW-DF2 its lone adatom is another, from a wider search. Its own record lists doubts.", "r²SCAN+rVV10": 2.98, "PBEsol": 2.86, "rev-vdW-DF2": 2.8}, {"member": "Nb", "note": "Its flat form's atoms differ in height by 0.9 Å, so that form isn't a level layer. Its own record lists doubts.", "r²SCAN+rVV10": 2.53, "PBEsol": 2.46, "rev-vdW-DF2": 2.42}, {"member": "Ni", "note": "Its own record lists doubts.", "PBEsol": 1.5, "rev-vdW-DF2": 1.56}, {"member": "Pt", "note": "Its own record lists doubts.", "r²SCAN+rVV10": 2.13, "PBEsol": 2.11, "rev-vdW-DF2": 1.99}, {"member": "Re", "note": "In PBEsol and rev-vdW-DF2 a structure is from another search. Its own record lists doubts.", "r²SCAN+rVV10": 3.62, "PBEsol": 3.46, "rev-vdW-DF2": 3.39}, {"member": "Rh", "note": "Its flat form's atoms differ in height by 0.9 Å, so that form isn't a level layer.", "r²SCAN+rVV10": 2.24, "PBEsol": 2.23, "rev-vdW-DF2": 2.18}, {"member": "Ru", "note": "Its flat form's atoms differ in height by 1.0 Å, so that form isn't a level layer. Its own record lists doubts.", "r²SCAN+rVV10": 2.83, "PBEsol": 2.85, "rev-vdW-DF2": 2.8}, {"member": "Ta", "note": "Its flat form's atoms differ in height by 0.8 Å, so that form isn't a level layer. Its own record lists doubts.", "r²SCAN+rVV10": 3.05, "PBEsol": 2.89, "rev-vdW-DF2": 2.81}, {"member": "Ti", "note": "A reacted structure lies 1.8 eV lower in r²SCAN+rVV10. Its own record lists doubts.", "r²SCAN+rVV10": 1.69, "PBEsol": 1.62, "rev-vdW-DF2": 1.65}, {"member": "W", "note": "A reacted structure lies 1.6 eV lower in r²SCAN+rVV10. Its own record lists doubts.", "r²SCAN+rVV10": 3.75, "PBEsol": 3.59, "rev-vdW-DF2": 3.45}, {"member": "Zn", "note": "Its own record lists doubts.", "r²SCAN+rVV10": 1.18, "PBEsol": 1.1, "rev-vdW-DF2": 0.8}]}]}